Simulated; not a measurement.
{"series": "In clusters on graphene", "what_changes": "the number of atoms", "about": "These values are gathered from the members' own records, and the series may have further members that aren't given here. A pair of members is compared in the methods that have both. The methods disagree on it if two put it in opposite orders, each by more than any stated margin, and it's otherwise too close to tell if one is within that margin. Signs are counted likewise. A percentage is null where the mean size is within the margin. Agreement between methods doesn't show that they're right.", "quantities": [{"quantity": "binding of the last atom, against a lone adatom, in eV", "methods_and_checks": ["Slab DFT in our DFT code, on the lowest flat and heaped clusters that a search with learned potentials and DFT found. Each semilocal method relaxed those, and any hybrid's or VASP's values are single points. A positive binding is a gain. One that breaks or much stretches a bond of the slab counts as reacted, and is used only where no other was found, or where most clusters react. A cluster is heaped if an atom sits on top of others, or stands over 1.2 Å above one and clearly further from the slab, so an upright one counts. Any other is called flat, and can be tilted, puckered or even three-dimensional. Either may be a saddle. This method missed our own marks against measurements. In r²SCAN+rVV10, dimers' binding on metals had a median error of 47% (0.09 eV; always guessing the measured median gives 34%), too strong in 6 of 14, with the right sign in 10 of 11 changes over 0.1 eV. Lone atoms' binding, nearly all on metals, had a median error of 26% (0.53 eV; always guessing the measured median gives 15%), too strong in 21 of 26, with the right sign in 48 of 62 changes over 0.1 eV. Whether the flat cluster of six is the lower gave the observed wetting in 50 of 59 pairs, and wrongly said 'wets' in 9 and 'does not wet' in 0, while guessing that metals alone are wetted gets 50. No nitride, silica or passivated face was among these. The search can miss a form's lowest cluster, and the slab, its mesh or a sheet's cell can be too small. A search of twice the effort from another seed, on 25 random pairs whose surface mostly stays intact, ended over 0.1 eV lower for 8 of 129 structures and as much higher for 1 (by at most 1.2 eV, or 11% of that one's binding against free atoms). It found 6 forms that the first hadn't, and missed 3. With a denser mesh (and a metal one layer thicker) or a wider sheet, the binding per atom of 12 clusters of four against free atoms moved by at most 0.09 eV (2%). Heaped less flat moved by at most 0.11 eV (10% of its mean size), but for one case whose new search missed the lowest heap, by 2.0 eV."], "members": [{"member": "2 atoms", "r²SCAN+rVV10": 0.42, "PBEsol": 0.2, "rev-vdW-DF2": 0.3}, {"member": "3 atoms", "r²SCAN+rVV10": 0.7, "PBEsol": 0.59, "rev-vdW-DF2": 0.56}, {"member": "4 atoms", "r²SCAN+rVV10": 1.29, "PBEsol": 1.27, "rev-vdW-DF2": 1.18}, {"member": "5 atoms", "r²SCAN+rVV10": 1.05, "PBEsol": 1.06, "rev-vdW-DF2": 0.87}, {"member": "6 atoms", "r²SCAN+rVV10": 1.68, "PBEsol": 1.68, "rev-vdW-DF2": 1.41}], "agreement": {"margin": 0.05, "all methods": {"on_each_member's_sign": {"agree": 5, "disagree": 0}, "on_each_pair's_order": {"agree": 10, "disagree": 0}}, "PBEsol against r²SCAN+rVV10": {"on_each_member's_sign": {"agree": 5, "disagree": 0}, "on_each_pair's_order": {"agree": 10, "disagree": 0}, "mean_difference": -0.068, "mean_absolute_difference_as_percent_of_the_mean_size": 7.0, "mean_absolute_difference_in_changes_between_members_as_percent_of_their_mean_size": 18.3}, "rev-vdW-DF2 against r²SCAN+rVV10": {"on_each_member's_sign": {"agree": 5, "disagree": 0}, "on_each_pair's_order": {"agree": 10, "disagree": 0}, "mean_difference": -0.164, "mean_absolute_difference_as_percent_of_the_mean_size": 16.0, "mean_absolute_difference_in_changes_between_members_as_percent_of_their_mean_size": 12.2}}}, {"quantity": "heaped less flat, for the whole cluster (positive if flat is lower), in eV", "methods_and_checks": ["Slab DFT in our DFT code, on the lowest flat and heaped clusters that a search with learned potentials and DFT found. Each semilocal method relaxed those, and any hybrid's or VASP's values are single points. A positive binding is a gain. One that breaks or much stretches a bond of the slab counts as reacted, and is used only where no other was found, or where most clusters react. A cluster is heaped if an atom sits on top of others, or stands over 1.2 Å above one and clearly further from the slab, so an upright one counts. Any other is called flat, and can be tilted, puckered or even three-dimensional. Either may be a saddle. This method missed our own marks against measurements. In r²SCAN+rVV10, dimers' binding on metals had a median error of 47% (0.09 eV; always guessing the measured median gives 34%), too strong in 6 of 14, with the right sign in 10 of 11 changes over 0.1 eV. Lone atoms' binding, nearly all on metals, had a median error of 26% (0.53 eV; always guessing the measured median gives 15%), too strong in 21 of 26, with the right sign in 48 of 62 changes over 0.1 eV. Whether the flat cluster of six is the lower gave the observed wetting in 50 of 59 pairs, and wrongly said 'wets' in 9 and 'does not wet' in 0, while guessing that metals alone are wetted gets 50. No nitride, silica or passivated face was among these. The search can miss a form's lowest cluster, and the slab, its mesh or a sheet's cell can be too small. A search of twice the effort from another seed, on 25 random pairs whose surface mostly stays intact, ended over 0.1 eV lower for 8 of 129 structures and as much higher for 1 (by at most 1.2 eV, or 11% of that one's binding against free atoms). It found 6 forms that the first hadn't, and missed 3. With a denser mesh (and a metal one layer thicker) or a wider sheet, the binding per atom of 12 clusters of four against free atoms moved by at most 0.09 eV (2%). Heaped less flat moved by at most 0.11 eV (10% of its mean size), but for one case whose new search missed the lowest heap, by 2.0 eV."], "members": [{"member": "3 atoms", "r²SCAN+rVV10": 0.17, "PBEsol": 0.04, "rev-vdW-DF2": 0.16}, {"member": "4 atoms", "r²SCAN+rVV10": 0.42, "PBEsol": 0.4, "rev-vdW-DF2": 0.44}, {"member": "5 atoms", "r²SCAN+rVV10": -0.03, "PBEsol": -0.15, "rev-vdW-DF2": 0.01}, {"member": "6 atoms", "r²SCAN+rVV10": -0.29, "PBEsol": -0.39, "rev-vdW-DF2": -0.13}], "agreement": {"margin": 0.05, "all methods": {"on_each_member's_sign": {"agree": 2, "disagree": 0, "too_close_to_tell": 2}, "on_each_pair's_order": {"agree": 6, "disagree": 0}}, "PBEsol against r²SCAN+rVV10": {"on_each_member's_sign": {"agree": 2, "disagree": 0, "too_close_to_tell": 2}, "on_each_pair's_order": {"agree": 6, "disagree": 0}, "mean_difference": -0.0925, "mean_absolute_difference_as_percent_of_the_mean_size": 40.7, "mean_absolute_difference_in_changes_between_members_as_percent_of_their_mean_size": 15.0}, "rev-vdW-DF2 against r²SCAN+rVV10": {"on_each_member's_sign": {"agree": 3, "disagree": 0, "too_close_to_tell": 1}, "on_each_pair's_order": {"agree": 6, "disagree": 0}, "mean_difference": 0.0525, "mean_absolute_difference_as_percent_of_the_mean_size": 25.3, "mean_absolute_difference_in_changes_between_members_as_percent_of_their_mean_size": 22.7}}}]}